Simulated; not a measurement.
{"property": "binding of a point defect to a dislocation", "host": "Nb", "host_structure": "bcc", "dislocation": "1/2⟨111⟩ screw dislocation", "burgers_vector": "1/2⟨111⟩, 2.83 Å long", "line": "⟨111⟩", "defect": "Mn in place of Nb", "series": ["Substitutes for Nb, and its vacancy, at the 1/2⟨111⟩ screw dislocation in Nb, by defect", "Mn in place of Nb at the dislocations of Nb, by dislocation", "Substitutional Mn at the 1/2⟨111⟩ screw dislocation in bcc elements, by host"], "definition": "The defect's energy in the perfect crystal less that at its best place found at the core, each over the same cell without it, so that a positive value means attraction. The defect is defined by the atoms added and removed, and may take any shape.", "cell": "A periodic cell of 405 atoms, 8.5 Å long along the line, has two straight dislocations of opposite sign. Each lies 20 Å from the nearest other, and the cell was strained to cancel its mean normal stresses across the line, which leaves shear stresses of up to 0.1 GPa. One dislocation takes the defect.", "method": "Plane-wave PAW DFT in our DFT code, at 0 K, with no vibrations or spin–orbit coupling. Every run has a cutoff of 330 eV (the middle of its fade, and below the program's default for many elements) and Gaussian smearing of 0.25 eV. PBEsol relaxed the structures, at its own lattice. The values in r²SCAN and RPBE are single points on those, scaled to each one's own volume. Each supercell's energy follows our DFT code's search for lower electronic states, magnetic ones included. The reference is a perfect supercell of 216 atoms with the same length along the line. Forces are under 0.02 eV/Å, with the atoms over 11 Å across the line from the defect held, on a 1×1×2 k-mesh that is shifted by a quarter step. Half-shifted meshes of 2×2×7 and 3×3×7 in the two cells, run from the same moments with no new search, change PBEsol's binding by +0.01 eV, which is added to each method's value. They also decide between places within 0.08 eV.", "search": "At the core the learned potential PET-OMat made 31 relaxations, from unlike sites and from random leaps. DFT relaxed 5 structures: the lowest of those and some sites picked for their strain or bonding. The perfect crystal was searched likewise, with 1 in DFT.", "known_errors": "This kind of calculation narrowly missed its check against measurements. r²SCAN gave 9 of 13 bindings within a factor of 1.5 (median error 18%), while H in Al, N in Fe, O in Ta and Ag in Al were 36 to 70% too weak. Differences between like cases had 13 of 16 signs right, but a median error of 53%, where 50% was allowed. That covers only the hosts Al, Fe, Ni, Cu, Ag, Ta and W. In a test with embedded-atom potentials, this cell bound a vacancy 1% more strongly in W and 7% more strongly in Fe than a cell over twice as wide. In 5 DFT repeats, a line at least half as long again changed the binding by 0.015 eV (3%) on average. In 11 random cases, a search twice as wide and from another seed changed none by over 0.03 eV (3%). On nine bindings in Al, Cu, Mo and W, eight of them in smaller cells, r²SCAN in VASP differed by 0.012 eV (2%) on average, and by at most 0.035 eV (9%). On 27 in Al, Nb and Ta it differed by 0.029 eV (4%) on average, and most for Fe, whose moments differed too: by 0.12 eV (14%) in Ta, and by 0.23 eV in Nb, where our DFT code found no binding. In 58 tests of r²SCAN, PBEsol and RPBE on small cells, these settings gave forces within 0.5% of those at 600 eV with the default cores.", "doubts": ["Some of these results are doubtful; see the notes after them."], "binding_energy_eV": {"PBEsol": 0.0, "r²SCAN": 0.0, "RPBE": 0.01}, "agreement": "At least one is within 0.03 eV of zero, so the sign is unsure. They span 0.01 eV, or 300% of their mean size.", "by_place": {"about": "PBEsol's binding at each unlike place that it relaxed, on the relaxations' mesh, plus the finer meshes' change of the best place's binding. So the other rows can be 0.1 eV off.", "columns": ["x from the core's middle (Å)", "y", "the clean site's volume (% over the crystal's)", "nearest atoms", "binding (eV)"], "rows": [[1.5, 8.8, -0.6, "12 Nb at 2.63–3.22 Å", 0.0], [9.7, -9.7, 0.1, "14 Nb at 2.71–3.26 Å", 0.0, "between the dislocations"], [0.2, 6.5, -0.5, "12 Nb at 2.62–3.21 Å", -0.06], [-2.6, 1.8, 0.8, "10 Nb at 2.59–3.12 Å", -0.07], [-1.2, -0.8, 2.8, "9 Nb at 2.52–3.12 Å", -0.18]]}, "structures_in_PBEsol": {"about": "Of the main states. Atoms are given in Å from the guest, with z along the line, and at the core y normal to {110}. The crystal's nearest neighbours are 2.83 Å apart. A Löwdin charge depends on its basis, and suits only a comparison of the two places.", "clean_core": {"atoms_unlike_the_crystal's_by_common_neighbour_analysis_in_2.83_ang_of_line": {"other": 3}}, "at_the_core": {"ang_from_the_core's_middle": 8.9, "clean_site's_Voronoi_volume_percent_over_the_crystal's": -0.6, "nearest_atoms": "12 Nb at 2.63–3.22 Å", "ang_off_its_site": 0.0, "host_atoms_that_moved_over_0.3_bonds": 0, "Lowdin_charge_e": 0.33, "moment_added_to_the_cell_muB": 0.0, "atoms": ["Mn 0.00 0.00 0.00", "Nb -2.52 0.00 -0.76", "Nb 2.52 -0.01 0.78", "Nb 0.00 0.00 -2.76", "Nb 0.00 0.00 2.76", "Nb 1.27 2.28 -0.99", "Nb -1.27 2.28 0.99", "Nb -1.27 -2.28 1.00", "Nb 1.27 -2.29 -1.01", "Nb -1.30 -2.32 -1.79", "Nb 1.30 -2.34 1.79", "Nb 1.30 2.33 1.81", "Nb -1.30 2.33 -1.81", "Nb 2.60 -0.01 -2.03", "Nb -2.60 0.00 2.05"]}, "in_the_perfect_crystal": {"nearest_atoms": "14 Nb at 2.74–3.26 Å", "ang_off_its_site": 0.0, "host_atoms_that_moved_over_0.3_bonds": 0, "Lowdin_charge_e": 0.33, "moment_added_to_the_cell_muB": 0.0, "atoms": ["Mn 0.00 0.00 0.00", "Nb -1.29 -2.23 0.92", "Nb 1.29 2.23 -0.92", "Nb -2.58 0.00 -0.92", "Nb 1.29 -2.24 -0.92", "Nb -1.29 2.24 0.92", "Nb 2.59 0.00 0.92", "Nb 0.00 0.00 2.76", "Nb 0.00 0.00 -2.76", "Nb -1.32 -2.30 -1.88", "Nb 1.33 -2.30 1.88", "Nb 1.33 2.30 1.88", "Nb -2.65 0.00 1.89", "Nb -1.32 2.30 -1.88", "Nb 2.65 0.00 -1.89"]}}, "notes_on_the_results": {"doubts": ["The defect is hardly bound or is repelled, so the value is only that of the best place tried, 9 Å from the core's middle, and would tend to zero farther out."]}, "run_times": ["PBEsol relaxation of the host alone in the dipole's cell, with a search for lower electronic states, in our DFT code (405 atoms): 86 s on one H200.", "a search of a defect's sites and shapes, with the learned potential PET-OMat, 2 runs (216 to 405 atoms): 65 to 72 s each on 16 vCPUs (AMD EPYC).", "PBEsol relaxation of the defect in the dipole's cell, with a search for lower electronic states, in our DFT code, 5 runs (405 atoms): 73 to 125 s each on one H100.", "PBEsol single point of the host alone in the dipole's cell, on a finer mesh, in our DFT code (405 atoms): 27 s on one H200.", "PBEsol single point of the defect in the dipole's cell, on a finer mesh, in our DFT code, 3 runs (405 atoms): 31 to 39 s each on one H100.", "r²SCAN single point of the defect in the dipole's cell, with a search for lower electronic states, in our DFT code (405 atoms): 79 s on one H100.", "r²SCAN single point of the host alone in the dipole's cell, with a search for lower electronic states, in our DFT code (405 atoms): 124 s on one H100.", "RPBE single point of the defect in the dipole's cell, with a search for lower electronic states, in our DFT code (405 atoms): 83 s on one H100.", "RPBE single point of the host alone in the dipole's cell, with a search for lower electronic states, in our DFT code (405 atoms): 76 s on one H200.", "PBEsol relaxation of the host alone in the perfect supercell, with a search for lower electronic states, in our DFT code (216 atoms): 707 s on 16 vCPUs (AMD EPYC).", "PBEsol relaxation of the defect in the perfect supercell, with a search for lower electronic states, in our DFT code (216 atoms): 27 s on one H100.", "PBEsol single point of the host alone in the perfect supercell, on a finer mesh, in our DFT code (216 atoms): 22 s on one H200.", "PBEsol single point of the defect in the perfect supercell, on a finer mesh, in our DFT code (216 atoms): 26 s on one H100.", "r²SCAN single point of the defect in the perfect supercell, with a search for lower electronic states, in our DFT code (216 atoms): 28 s on one H100.", "r²SCAN single point of the host alone in the perfect supercell, with a search for lower electronic states, in our DFT code (216 atoms): 1,597 s on 16 vCPUs (AMD EPYC).", "RPBE single point of the defect in the perfect supercell, with a search for lower electronic states, in our DFT code (216 atoms): 38 s on one H100.", "RPBE single point of the host alone in the perfect supercell, with a search for lower electronic states, in our DFT code (216 atoms): 891 s on 16 vCPUs (AMD EPYC)."]}